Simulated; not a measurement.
{"material": "amorphous Ge₃₂Si₁₀Te₃₆.₅Se₂₁.₅", "family": "chalcogenide glasses", "design": {"Ge": 32, "As": 0, "Sb": 0, "Si": 10, "Ga": 0, "chalcogens": {"Te": 63, "Se": 37}}, "nominal_atomic_percent": {"Ge": 32, "Si": 10, "Te": 36.54, "Se": 21.46}, "method": "One small cell of this glass, which a learned potential quenched from the melt. r²SCAN-D3 in the DFT code relaxed the atoms without spin, in a cell whose volume the potential had set, and HSE06 was run on the result. A gap lies between a cell's highest filled and lowest empty levels at Γ. The gap without tail states leaves about four orbitals per hundred atoms out of each band. The formation energy is from the elements' crystals, with no correction. The quench is many orders of magnitude faster than any real melt's, and the glass has no hydrogen or pores, so a deposited film may be denser or lighter. This composition may crystallise or unmix when it is really melted. In tests r²SCAN-D3 lowered the potential's resting cells by 20 to 75 meV/atom, so the potential's structures are approximate.", "check_against_measurements": "None of these values has been checked against measurements.", "atoms_in_the_cell": {"Ge": 26, "Se": 17, "Si": 8, "Te": 29}, "shows_crystalline_order": false, "formation_energy_ev_per_atom": -0.044, "r2scan_gap_ev": 0.709, "r2scan_gap_without_tail_states_ev": 1.095, "hse06_gap_ev": 1.004, "hse06_gap_without_tail_states_ev": 1.44, "relaxation": {"converged": true, "steps": 14, "energy_change_ev": -1.873, "largest_force_left_ev_per_angstrom": 0.052}, "structure_from_the_learned_potential": {"cubic_cell_side_angstrom": 13.639, "positions_angstrom": {"Ge": [[3.255, 5.924, 1.757], [7.955, 10.865, 3.364], [2.608, 0.995, 3.43], [2.722, 9.79, 0.845], [13.167, 7.985, 8.183], [7.265, 4.054, 0.26], [2.634, 0.01, 13.528], [2.115, 5.409, 6.72], [9.822, 2.332, 2.443], [12.333, 4.021, 9.985], [13.525, 9.634, 10.048], [8.936, 10.136, 9.79], [3.528, 11.309, 2.81], [6.655, 3.775, 4.479], [0.577, 2.917, 13.18], [6.689, 11.977, 6.779], [10.273, 6.203, 10.012], [0.182, 7.529, 0.251], [3.587, 12.606, 9.845], [11.089, 8.811, 3.092], [9.202, 10.246, 0.024], [7.691, 7.352, 2.045], [11.42, 11.107, 9.81], [1.157, 6.841, 4.896], [4.496, 5.481, 7.488], [3.587, 12.314, 6.136]], "Se": [[1.601, 3.155, 6.062], [11.832, 12.346, 11.871], [11.835, 3.488, 7.623], [2.191, 0.169, 7.972], [4.56, 0.956, 5.297], [6.134, 6.014, 12.863], [7.029, 9.678, 1.195], [4.9, 6.996, 9.703], [8.57, 1.907, 6.999], [11.247, 1.474, 4.326], [0.232, 1.832, 10.669], [11.758, 13.439, 8.346], [1.506, 4.266, 2.027], [1.825, 12.354, 4.271], [3.037, 7.517, 3.516], [5.628, 10.089, 11.53], [8.665, 7.997, 11.108]], "Si": [[3.278, 1.912, 6.955], [9.308, 0.711, 5.164], [13.271, 5.537, 1.586], [12.003, 0.523, 10.553], [5.305, 9.28, 9.413], [10.488, 1.814, 8.243], [7.307, 11.549, 10.941], [6.924, 6.467, 10.797]], "Te": [[8.673, 8.415, 4.408], [6.292, 2.012, 12.268], [6.377, 13.304, 9.337], [6.242, 6.171, 5.763], [8.103, 12.74, 12.956], [9.986, 2.055, 10.738], [9.332, 11.959, 5.978], [4.555, 13.484, 1.696], [8.034, 4.75, 9.391], [11.803, 4.085, 0.154], [12.288, 8.121, 11.811], [12.429, 5.955, 3.936], [2.115, 11.384, 12.373], [10.65, 7.489, 7.702], [0.402, 0.683, 1.056], [9.055, 4.653, 3.637], [5.211, 4.072, 2.107], [2.696, 7.215, 13.098], [10.177, 7.474, 0.923], [5.244, 10.374, 4.552], [4.917, 3.089, 8.441], [10.48, 11.37, 2.138], [0.462, 9.07, 6.012], [0.19, 9.719, 1.641], [0.931, 5.87, 9.039], [3.19, 10.217, 8.501], [7.658, 0.814, 3.269], [3.543, 1.935, 11.956], [7.222, 9.424, 7.743]]}}, "structure_relaxed_by_dft": {"cubic_cell_side_angstrom": 13.639, "positions_angstrom": {"Ge": [[3.186, 5.682, 1.75], [8.049, 10.978, 3.571], [2.613, 1.196, 3.468], [3.151, 9.633, 1.203], [13.274, 8.242, 8.075], [7.127, 4.009, 0.119], [2.674, 0.006, 0.007], [2.006, 5.575, 6.62], [9.845, 1.941, 2.51], [12.343, 4.185, 10.084], [0.218, 9.888, 9.939], [8.78, 10.109, 9.575], [3.569, 11.455, 2.946], [6.857, 3.875, 4.563], [0.63, 3.026, 13.28], [6.74, 11.988, 6.628], [10.337, 6.24, 9.59], [0.336, 7.539, 0.314], [3.276, 12.691, 10.147], [11.15, 8.962, 2.99], [9.013, 10.37, 0.442], [7.653, 7.441, 1.984], [11.478, 11.15, 9.819], [1.051, 6.924, 4.722], [4.516, 5.601, 7.174], [3.374, 12.555, 6.274]], "Se": [[1.604, 3.344, 5.875], [12.031, 12.297, 11.95], [11.674, 3.536, 7.761], [2.037, 0.393, 7.974], [4.54, 1.107, 5.444], [6.144, 6.041, 12.642], [6.861, 9.801, 1.294], [4.822, 6.847, 9.469], [8.506, 1.597, 7.196], [11.304, 1.32, 4.525], [0.252, 1.87, 10.867], [11.768, 13.519, 8.518], [1.322, 4.26, 2.204], [1.76, 12.531, 4.255], [3.154, 7.272, 3.543], [5.613, 9.554, 11.513], [8.72, 7.906, 10.855]], "Si": [[3.161, 2.103, 6.978], [9.42, 0.462, 5.355], [13.144, 5.561, 1.574], [12.068, 0.559, 10.764], [5.078, 9.158, 9.334], [10.375, 1.835, 8.454], [7.036, 11.25, 10.855], [6.981, 6.336, 10.58]], "Te": [[8.799, 8.326, 4.301], [6.258, 1.92, 12.255], [5.912, 13.014, 9.467], [6.438, 6.354, 5.618], [8.238, 12.441, 12.654], [10.037, 2.107, 10.961], [9.529, 11.672, 6.061], [4.569, 0.05, 1.835], [8.136, 4.719, 9.124], [11.729, 4.017, 0.238], [12.818, 8.012, 11.549], [12.266, 6.076, 3.881], [2.604, 11.279, 12.652], [10.826, 7.683, 7.41], [0.435, 0.711, 1.09], [9.066, 4.528, 3.269], [5.135, 3.955, 2.052], [2.654, 6.717, 13.05], [10.07, 7.905, 0.586], [5.256, 10.412, 4.673], [4.633, 3.366, 8.553], [10.499, 11.614, 2.128], [0.481, 9.225, 5.73], [0.514, 9.626, 1.822], [0.853, 5.982, 8.935], [2.911, 10.124, 8.666], [7.658, 0.595, 3.598], [3.526, 1.763, 11.817], [7.052, 9.445, 7.665]]}}, "run_times": ["a learned potential's quench at 0.5 K/ps in LAMMPS, 4 melts to a run, 4 runs (400 to 401 atoms): 6,822 to 7,426 s each on 4 vCPUs (AMD EPYC).", "a learned potential's quench of 6 small cells in LAMMPS (79 atoms): 278 s on 4 vCPUs (AMD EPYC).", "r²SCAN-D3 relaxation, 6 runs (79 to 80 atoms): 119 to 247 s each on 16 vCPUs (AMD EPYC).", "r²SCAN-D3 single point, 6 runs (79 to 80 atoms): 12 to 20 s each on 16 vCPUs (AMD EPYC, Intel Xeon).", "HSE06 single point, 6 runs (79 to 80 atoms): 29 to 60 s each on 16 vCPUs (AMD EPYC)."]}